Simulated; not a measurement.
{"series": "Ordered monolayers: R = 1H,1H,2H,2H-perfluorohexyl; bare Au(111); 2.75 molecules per nm²", "what_changes": "the head", "about": "These values are gathered from the members' own records, and the series may have further members that aren't given here. A pair of members is compared in the methods that have both. The methods disagree on it if two put it in opposite orders, each by more than any stated margin, and it's otherwise too close to tell if one is within that margin. Signs are counted likewise. A percentage is null where the mean size is within the margin. Agreement between methods doesn't show that they're right.", "quantities": [{"quantity": "the energy of the equation, per molecule, in eV", "methods_and_checks": ["Plane-wave PAW DFT in VASP 6.6.1, at 0 K with no vibrations. rev-vdW-DF2 relaxed the structures, and r²SCAN+rVV10, optB88-vdW and BEEF-vdW are single points on those. These calculations missed our marks against measured monolayers, as their changes of work function are off by 69 to 87%, mostly too negative, and their energies are unchecked. A second, harder search of 55 random layers found a packing over 0.1 eV lower for 3 of them, by up to 0.3 eV (16%). It moved their changes of work function, which depend strongly on the packing, by about 0.14 eV (12%) on average, and by up to 1.6 eV."], "members": [{"member": "R–COOH → RCOO* + ½ H₂", "rev-vdW-DF2": -0.11, "r²SCAN+rVV10": -0.31, "optB88-vdW": -0.41, "BEEF-vdW": 0.1}, {"member": "R–PO(OH)₂ → RPO₃H* + ½ H₂", "rev-vdW-DF2": -0.79, "r²SCAN+rVV10": -1.02, "optB88-vdW": -1.12, "BEEF-vdW": -0.47}, {"member": "R–SH → RS* + ½ H₂", "rev-vdW-DF2": -1.01, "r²SCAN+rVV10": -1.22, "optB88-vdW": -1.22, "BEEF-vdW": -0.56}], "agreement": {"margin": 0.1, "all methods": {"on_each_member's_sign": {"agree": 2, "disagree": 0, "too_close_to_tell": 1}, "on_each_pair's_order": {"agree": 2, "disagree": 0, "too_close_to_tell": 1}}, "r²SCAN+rVV10 against rev-vdW-DF2": {"on_each_member's_sign": {"agree": 3, "disagree": 0}, "on_each_pair's_order": {"agree": 3, "disagree": 0}, "mean_difference": -0.213, "mean_absolute_difference_as_percent_of_the_mean_size": 33.5, "mean_absolute_difference_in_changes_between_members_as_percent_of_their_mean_size": 3.3}, "optB88-vdW against rev-vdW-DF2": {"on_each_member's_sign": {"agree": 3, "disagree": 0}, "on_each_pair's_order": {"agree": 2, "disagree": 0, "too_close_to_tell": 1}, "mean_difference": -0.28, "mean_absolute_difference_as_percent_of_the_mean_size": 44.0, "mean_absolute_difference_in_changes_between_members_as_percent_of_their_mean_size": 13.3}, "BEEF-vdW against rev-vdW-DF2": {"on_each_member's_sign": {"agree": 2, "disagree": 0, "too_close_to_tell": 1}, "on_each_pair's_order": {"agree": 2, "disagree": 0, "too_close_to_tell": 1}, "mean_difference": 0.327, "mean_absolute_difference_as_percent_of_the_mean_size": 51.3, "mean_absolute_difference_in_changes_between_members_as_percent_of_their_mean_size": 26.7}}}, {"quantity": "the change of work function, in eV", "methods_and_checks": ["Plane-wave PAW DFT in VASP 6.6.1, at 0 K with no vibrations. rev-vdW-DF2 relaxed the structures, and r²SCAN+rVV10, optB88-vdW and BEEF-vdW are single points on those. These calculations missed our marks against measured monolayers, as their changes of work function are off by 69 to 87%, mostly too negative, and their energies are unchecked. A second, harder search of 55 random layers found a packing over 0.1 eV lower for 3 of them, by up to 0.3 eV (16%). It moved their changes of work function, which depend strongly on the packing, by about 0.14 eV (12%) on average, and by up to 1.6 eV."], "members": [{"member": "R–COOH → RCOO* + ½ H₂", "rev-vdW-DF2": 0.07, "r²SCAN+rVV10": 0.18, "optB88-vdW": 0.11, "BEEF-vdW": 0.28}, {"member": "R–PO(OH)₂ → RPO₃H* + ½ H₂", "rev-vdW-DF2": 0.74, "r²SCAN+rVV10": 0.87, "optB88-vdW": 0.8, "BEEF-vdW": 0.95}, {"member": "R–SH → RS* + ½ H₂", "rev-vdW-DF2": -0.31, "r²SCAN+rVV10": -0.23, "optB88-vdW": -0.29, "BEEF-vdW": -0.13}], "agreement": {"margin": 0.3, "all methods": {"on_each_member's_sign": {"agree": 1, "disagree": 0, "too_close_to_tell": 2}, "on_each_pair's_order": {"agree": 3, "disagree": 0}}, "r²SCAN+rVV10 against rev-vdW-DF2": {"on_each_member's_sign": {"agree": 1, "disagree": 0, "too_close_to_tell": 2}, "on_each_pair's_order": {"agree": 3, "disagree": 0}, "mean_difference": 0.107, "mean_absolute_difference_as_percent_of_the_mean_size": 28.6, "mean_absolute_difference_in_changes_between_members_as_percent_of_their_mean_size": 4.8}, "optB88-vdW against rev-vdW-DF2": {"on_each_member's_sign": {"agree": 1, "disagree": 0, "too_close_to_tell": 2}, "on_each_pair's_order": {"agree": 3, "disagree": 0}, "mean_difference": 0.04, "mean_absolute_difference_as_percent_of_the_mean_size": 10.7, "mean_absolute_difference_in_changes_between_members_as_percent_of_their_mean_size": 3.8}, "BEEF-vdW against rev-vdW-DF2": {"on_each_member's_sign": {"agree": 1, "disagree": 0, "too_close_to_tell": 2}, "on_each_pair's_order": {"agree": 3, "disagree": 0}, "mean_difference": 0.2, "mean_absolute_difference_as_percent_of_the_mean_size": 53.6, "mean_absolute_difference_in_changes_between_members_as_percent_of_their_mean_size": 2.9}}}]}